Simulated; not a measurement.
{"series": "Adsorption of ZnEt2 on amorphous HfO₂", "what_changes": "how the surface is ended", "about": "These values are gathered from the members' own records, and the series may have further members that aren't given here. A pair of members is compared in the methods that have both. The methods disagree on it if two put it in opposite orders, each by more than any stated margin, and it's otherwise too close to tell if one is within that margin. Signs are counted likewise. A percentage is null where the mean size is within the margin. Agreement between methods doesn't show that they're right.", "quantities": [{"quantity": "adsorption energy, in eV", "methods_and_checks": ["Plane-wave PAW DFT, with one adsorbate in a periodic slab's cell. A learned potential proposed the poses, r²SCAN+rVV10 relaxed the best, and the other functionals took its lowest structure, which they relaxed again on metals and left as it was elsewhere, so another form may be lower in them. Each value is for the lowest structure found in which the adsorbate stays whole, counted from the clean slab and the free adsorbate, and is negative for binding. A member that reacted in every start, or in effect in its lowest structure, is missing. Reactions weren't searched for and no barrier was calculated, so a member with no remark on a lower product may be only metastable too. Members can also differ in their cell, as each one's coverage shows, and unlike surfaces in their slab's thickness and in how fully they're ended."], "members": [{"member": "bare amorphous HfO₂", "note": "0.8 per nm²; C bonded to the surface's Hf at 2.33 Å; the search also met a lower product of a reaction, at -2.21 eV in r²SCAN+rVV10; its class is unchecked against measurements", "r²SCAN+rVV10": -1.8, "rev-vdW-DF2": -1.3, "RPBE-D3": -1.15, "HSE06-D3": -1.9, "ωB97M-V": -1.86}, {"member": "amorphous HfO₂ with 6.7 F per nm²", "note": "0.8 per nm²; Zn bonded to the surface's Hf at 2.94 Å, with 1 Hf–F bond of the slab opened, reaching below the outermost atoms; counted from a metastable form of the clean slab; its class is unchecked against measurements", "r²SCAN+rVV10": -1.22, "rev-vdW-DF2": -0.76, "RPBE-D3": -0.74, "HSE06-D3": -1.24, "ωB97M-V": -1.15}, {"member": "amorphous HfO₂ with 6.7 OH per nm²", "note": "0.8 per nm²; Zn partly bonded to the surface's Hf at 3.29 Å, reaching below the outermost atoms; its class is unchecked against measurements", "r²SCAN+rVV10": -1.07, "rev-vdW-DF2": -0.75, "RPBE-D3": -0.91, "HSE06-D3": -1.16, "ωB97M-V": -1.09}], "agreement": {"margin": 0.05, "all methods": {"on_each_member's_sign": {"agree": 3, "disagree": 0}, "on_each_pair's_order": {"agree": 2, "disagree": 1}}, "rev-vdW-DF2 against r²SCAN+rVV10": {"on_each_member's_sign": {"agree": 3, "disagree": 0}, "on_each_pair's_order": {"agree": 2, "disagree": 0, "too_close_to_tell": 1}, "mean_difference": 0.427, "mean_absolute_difference_as_percent_of_the_mean_size": 31.3, "mean_absolute_difference_in_changes_between_members_as_percent_of_their_mean_size": 24.7}, "RPBE-D3 against r²SCAN+rVV10": {"on_each_member's_sign": {"agree": 3, "disagree": 0}, "on_each_pair's_order": {"agree": 2, "disagree": 1}, "mean_difference": 0.43, "mean_absolute_difference_as_percent_of_the_mean_size": 31.5, "mean_absolute_difference_in_changes_between_members_as_percent_of_their_mean_size": 67.1}, "HSE06-D3 against r²SCAN+rVV10": {"on_each_member's_sign": {"agree": 3, "disagree": 0}, "on_each_pair's_order": {"agree": 3, "disagree": 0}, "mean_difference": -0.07, "mean_absolute_difference_as_percent_of_the_mean_size": 5.1, "mean_absolute_difference_in_changes_between_members_as_percent_of_their_mean_size": 11.0}, "ωB97M-V against r²SCAN+rVV10": {"on_each_member's_sign": {"agree": 3, "disagree": 0}, "on_each_pair's_order": {"agree": 3, "disagree": 0}, "mean_difference": -0.00333, "mean_absolute_difference_as_percent_of_the_mean_size": 3.7, "mean_absolute_difference_in_changes_between_members_as_percent_of_their_mean_size": 17.8}}}]}